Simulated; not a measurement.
{"material": "perovskite PbTiO₃ with 2 Zr for Ti in 8 formula units, with its cations in a quasi-random order, stress-free", "wanted": "its energy against competing phases", "series": ["perovskite ATiO₃ with 2 Zr for Ti in 8 formula units, with its cations in a quasi-random order, stress-free: A changes", "perovskite PbTiO₃ with n times 1 Zr for Ti, with its cations in a quasi-random order, stress-free: the share changes"], "method": "Plane-wave PAW DFT in VASP 6.6.1 (a patched build, r10), at 0 K and without spin, in a neutral periodic cell, Pb₈Ti₆Zr₂O₂₄. It has a cutoff of 600 eV, mostly the GW potentials, a correction for Pulay stress, and 8 k-points, moved a quarter of a step off Γ. Its cations' order is the one in that cell whose pair correlations are nearest to a random alloy's. The learned potential PET-MAD searched for distortions from 34 shaken starts, and PBEsol relaxed its lowest minimum. As the cell repeats, its added Zr atoms form endless rows of sites under 4 Å apart. Each functional relaxed the atoms and the lattice itself, and went on downhill wherever a vibration at Γ was unstable, alone or with a strain, whose stiffness was taken from the learned potential. So only distortions with this cell's period were tried. Each other phase has its own search and relaxations, in a cell and on a k-mesh of its own. HSE06's energies are for the r²SCAN+rVV10 structures, as PBEsol's on a fine k-mesh plus the hybrid's change from it on a coarse one.", "definitions": "A formula unit is that of the undoped host, PbTiO₃, with its share of any added or missing atoms. Energies have no zero-point or thermal part, and no surfaces. A cell's framework is the bonds of the cations on Ti's sites, up to 1.3 times each one's mean length. The cell counts as its phase while it keeps most of the ideal framework's bonds, gains few others, and keeps roughly its shape, so it may be tilted, distorted, or rebuilt around a dopant. Coordinations are Hoppe's effective ones. Other compounds of these elements, which weren't tried, may lie lower.", "known_errors": ["These energies have no check against measurements for such oxides.", "In four cases, finer k-meshes moved these energies by up to 1.5 meV per formula unit (6% of that difference), and HSE06's by up to 4 meV (1% of that one).", "A doped cell is one arrangement, and not an average over them. So the arrangement, and the cell's shape, can decide the sign of a change, and of a trend with the share.", "The learned potential slightly favours polar forms. Of the first 135 cells that were searched again from another seed, two ended lower, by 1 and 4 meV per formula unit. "], "a_formula_unit_could_split_into": {"perovskite PbTiO₃": 0.75, "perovskite PbZrO₃": 0.25}, "its energy over the compounds into which it could split, in meV per formula unit": {"r²SCAN+rVV10": 27.8, "PBEsol": 28.4, "LDA": 41.1, "HSE06": 16.0, "methods_agree_on_the_sign": "yes"}, "each_phase_in_r²SCAN+rVV10": {"perovskite": {"space_group": "P4mm", "a_b_c_A": [3.932, 3.932, 4.257], "volume_per_formula_unit_A3": 65.83, "mean_bond_A_and_coordination": {"Pb": [2.626, 7.5], "Zr": [2.071, 5.6], "Ti": [1.904, 4.6]}, "framework's_bonds": {"ideal": 48, "lost": 6, "new": 0}, "largest_shift_from_an_ideal_site_A": 0.55, "HSE06_gap_eV": 3.35}, "perovskite PbTiO₃": {"space_group": "P4mm", "a_b_c_A": [3.875, 3.875, 4.217], "volume_per_formula_unit_A3": 63.33, "mean_bond_A_and_coordination": {"Pb": [2.623, 7.9], "Ti": [1.91, 4.7]}, "framework's_bonds": {"ideal": 24, "lost": 0, "new": 0}, "largest_shift_from_an_ideal_site_A": 0.51, "HSE06_gap_eV": 2.97}, "perovskite PbZrO₃": {"space_group": "R3c", "a_b_c_A": [4.152, 4.152, 4.153], "volume_per_formula_unit_A3": 71.61, "mean_bond_A_and_coordination": {"Pb": [2.61, 6.4], "Zr": [2.095, 5.8]}, "framework's_bonds": {"ideal": 24, "lost": 0, "new": 0}, "largest_shift_from_an_ideal_site_A": 0.51, "HSE06_gap_eV": 4.09}}, "notes_on_the_results": {"doubts": ["The functionals end in different forms of the perovskite cell, whose framework's bonds number 42 in r²SCAN+rVV10, 42 in PBEsol and 48 in the LDA."]}, "run_times": ["a search with the learned potential PET-MAD, 3 runs (20 to 40 atoms): 65 to 131 s each on 16 vCPUs (AMD EPYC, Intel Xeon).", "PBEsol relaxation in VASP, 2 runs (40 atoms): 418 to 485 s each on 32 vCPUs (AMD EPYC).", "PBEsol forces on displaced atoms in VASP, 2 runs (40 atoms): 2,288 to 2,772 s each on 32 vCPUs (AMD EPYC).", "r²SCAN+rVV10 relaxation in VASP, 2 runs (40 atoms): 1,341 to 2,624 s each on 32 vCPUs (AMD EPYC, Intel Xeon).", "PBEsol permittivity and Born charges by perturbation theory in VASP, 2 runs (40 atoms): 3,516 to 3,728 s each on 32 vCPUs (AMD EPYC, Intel Xeon).", "r²SCAN+rVV10 forces on displaced atoms in VASP, 3 runs (40 atoms): 1,628 to 2,118 s each on 32 vCPUs (AMD EPYC).", "r²SCAN+rVV10 relaxation under constant forces in VASP (40 atoms): 2,630 s on 32 vCPUs (AMD EPYC).", "r²SCAN+rVV10 levels on a fine mesh in VASP (40 atoms): 1,244 s on 32 vCPUs (AMD EPYC).", "PBEsol relaxation under constant forces in VASP (40 atoms): 798 s on 32 vCPUs (AMD EPYC).", "PBEsol levels on a fine mesh in VASP, 2 runs (40 atoms): 834 to 863 s each on 32 vCPUs (AMD EPYC).", "LDA relaxation in VASP (40 atoms): 909 s on 32 vCPUs (AMD EPYC).", "LDA forces on displaced atoms in VASP, 2 runs (40 atoms): 336 to 673 s each on 32 vCPUs (AMD EPYC, Intel Xeon).", "LDA permittivity and Born charges by perturbation theory in VASP (40 atoms): 3,744 s on 32 vCPUs (AMD EPYC).", "LDA relaxation under constant forces in VASP (40 atoms): 689 s on 32 vCPUs (AMD EPYC).", "LDA levels on a fine mesh in VASP (40 atoms): 469 s on 32 vCPUs (Intel Xeon).", "HSE06 single point in VASP, 3 runs (20 to 40 atoms): 475 to 1,083 s each on 32 vCPUs (AMD EPYC, Intel Xeon).", "dielectric-dependent hybrid single point in VASP (40 atoms): 865 s on 32 vCPUs (AMD EPYC).", "PBEsol relaxation in VASP, 5 runs (20 atoms): 95 to 377 s each on 16 vCPUs (AMD EPYC, Intel Xeon).", "PBEsol forces on displaced atoms in VASP, 3 runs (20 atoms): 807 to 1,445 s each on 16 vCPUs (AMD EPYC, Intel Xeon).", "r²SCAN+rVV10 relaxation in VASP, 2 runs (20 atoms): 641 to 903 s each on 16 vCPUs (AMD EPYC).", "PBEsol permittivity and Born charges by perturbation theory in VASP, 2 runs (20 atoms): 1,447 to 1,710 s each on 16 vCPUs (AMD EPYC).", "r²SCAN+rVV10 forces on displaced atoms in VASP, 5 runs (20 atoms): 616 to 948 s each on 16 vCPUs (AMD EPYC, Intel Xeon).", "LDA relaxation in VASP, 2 runs (20 atoms): 342 to 854 s each on 16 vCPUs (AMD EPYC).", "LDA forces on displaced atoms in VASP, 2 runs (20 atoms): 964 to 1,448 s each on 16 vCPUs (AMD EPYC).", "PBEsol levels on a fine mesh in VASP, 2 runs (20 atoms): 129 to 168 s each on 16 vCPUs (Intel Xeon)."]}